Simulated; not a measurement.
{"material": "P3₁21 GeO₂(10-11) on R-3m BaTiF₆(01-12)", "family": "junctions of semiconductors and insulators", "design": {"substrate": "BaTiF6", "film": "GeO2 P3_121", "fit": 1}, "method": "One abrupt interface between two stoichiometric slabs in vacuum, at 0 K, with the film strained to the substrate. Indices are on the axes of each space group's standard setting. Each crystal was relaxed beforehand in r²SCAN+rVV10 in VASP. The learned potential PET-MAD ranked its faces and endings, and with D3 chose the arrangement, and but for magnetic metals and some other magnets set the film's thinning and inner displacements and each slab's far face, which DFT holds as they are. r²SCAN+rVV10 in our DFT code (PAW, 480 eV, dipole correction) relaxed up to 6 Å on each side of the interface, and the same atoms of each slab alone, for up to three pairs of endings. The values are those of the pair with the highest work of separation less the cost of its two cuts, which is the potential's less what the bare slabs gain in DFT. Band edges are those of the unstrained bulk crystals in HSE06, plus any spin–orbit shift from r²SCAN in VASP, lined up by the atoms' potentials in each slab's middle, and followed to the interface along any field there.", "check_against_measurements": {"summary": "The valence offsets were compared with published measurements on 103 pairs, whatever face was measured, and the conduction offsets on 40, many of them derived from measured gaps. They were 0.91 and 0.93 eV off (root mean square). Half of the valence offsets were within 0.38 eV, but 19 missed by over 1 eV, and the worst by 3.9 eV. Sorted afterwards, those with a face that is said to be made neutral by a partly filled plane, or with a warning of a field, did no better than predicting no change, and those with a gap of over 6 eV were about 1.2 eV off. The work and the dipole are unchecked. About a fifth of the library was added after this comparison: most of its magnets, ordered alloys and semimetals, every crystal of over 24 atoms, and those with Pr, Nd or a noble gas.", "properties": {"valence offset": {"bar": "missed, with a mean error in a change of 0.92 eV, against a bar of 0.35 and 1.76 for predicting no change", "least_change_taken_as_resolved": "0.95 eV"}, "conduction offset": {"bar": "missed, with a mean error in a change of 0.70 eV, against a bar of 0.35 and 1.42 for predicting no change", "least_change_taken_as_resolved": "0.95 eV"}}}, "warnings": ["Nothing tests how far the two crystals would react in time, or whether this interface could be grown. Other faces, endings or oxygen contents can give very different values."], "caution": "Some of these results are doubtful; see the notes after them.", "substrate": {"formula": "BaTiF6", "space_group": "R-3m", "lattice_lengths_A": [7.346, 7.346, 7.177], "face": "(01-12)", "cells_in_the_ending": 1, "outer_planes_before_relaxing": "F, F₂ at 1.1 Å, BaTi at 1.7 Å, F₂ at 2.3 Å", "on_the_relaxed_bare_face": "each element's outermost atom lies at a depth of 0.0 Å for F, 1.6 Å for Ti and 1.9 Å for Ba", "hse06_gap_eV": 6.64, "r2scan_rvv10_gap_without_spin_orbit_coupling_eV": 4.98, "spin_orbit_coupling_included": true, "bare_ionisation_energy_eV": 10.26, "bare_electron_affinity_eV": 3.62}, "film": {"formula": "GeO2", "space_group": "P3_121", "lattice_lengths_A": [4.927, 4.927, 5.651], "face": "(10-11)", "cells_in_the_ending": 1, "outer_planes_before_relaxing": "O, GeO at 0.9 Å, GeO₂ at 1.3 Å, GeO at 1.8 Å", "on_the_relaxed_bare_face": "each element's outermost atom lies at a depth of 0.0 Å for O and 1.1 Å for Ge", "note": "The lattice lengths are the unstrained crystal's, and the bare levels the strained film's.", "hse06_gap_eV": 5.43, "r2scan_rvv10_gap_without_spin_orbit_coupling_eV": 4.14, "spin_orbit_coupling_included": true, "bare_ionisation_energy_eV": 9.38, "bare_electron_affinity_eV": 3.95}, "fit": "2 cells of GeO₂(10-11) on 2 of BaTiF₆(01-12), with [1-210] along [01-1-1], in 71.5 Å² and 204 atoms; the film is strained by +3.7% and −1.2% in the plane and −0.2% along its normal", "values": {"valence_offset_eV": 1.64, "conduction_offset_eV": 0.43, "work_of_separation_J_per_m2": 0.43, "shortest_distance_across_A": 1.81, "interface_dipole_eV": 0.76, "alignment": "staggered (type II), with the lower conduction edge in BaTiF₆ and the higher valence edge in GeO₂"}, "standard_errors": {"valence_offset_eV": 0.05, "conduction_offset_eV": 0.05, "interface_dipole_eV": 0.05}, "definitions": {"valence_offset_eV": "The film's valence edge less the substrate's.", "conduction_offset_eV": "The film's conduction edge less the substrate's.", "work_of_separation_J_per_m2": "The energy to part the interface into two relaxed slabs, with the film still strained.", "shortest_distance_across_A": "The shortest distance between an atom of the substrate and one of the film.", "interface_dipole_eV": "How far joining raises the film's levels against the substrate's, from where a common vacuum level puts them.", "standard_errors": "Rough allowances for tied endings, a field in a slab, charge in r²SCAN's bands or a semimetal's gap on the k-mesh. They aren't statistical, and leave out the method's own error."}, "search": ["the learned potential PET-MAD, with D3's dispersion, relaxed 32 placings, and has a work of separation of 0.81 J/m² for this one", "BaTiF₆ ends, before relaxing and in one cell of its face, in F, F₂ at 1.1 Å, BaTi at 1.7 Å, F₂ at 2.3 Å", "GeO₂ ends, before relaxing and in one cell of its face, in O, GeO at 0.9 Å, GeO₂ at 1.3 Å, GeO at 1.8 Å", "GeO₂ is chiral, and the search may have laid it in either hand"], "other_endings": [], "bonding": "shortest distance across 1.81 Å (Ge–F, the film's atom first); contacts within 1.17 times their covalent radii and 0.7 Å of both atoms' shortest: Ge–F 2.8 per nm² at 1.81–1.82 Å, O–Ba 2.8 per nm² at 2.46–2.50 Å", "structure": {"cell_A": [[4.869, 0.0, 0.0], [0.0, 14.692, 0.0], [0.0, 0.0, 53.76]], "symbols": "F F F Ba Ti F F F F F F Ba Ti F F F F F F Ba Ti F F F F F F Ba Ti F F F F F F Ba Ti F F F F F F Ba Ti F F F F F F Ba Ti F F F F F F Ba Ti F F F F F F Ba Ti F F F F F F Ba Ti F F F F F F Ba Ti F F F F F F Ba Ti F F F O O Ge O Ge O Ge O O O O Ge O Ge O Ge O O O O Ge O Ge O Ge O O O O Ge O Ge O Ge O O O O Ge O Ge O Ge O O O O Ge O Ge O Ge O O O O Ge O Ge O Ge O O O O Ge O Ge O Ge O O O O Ge O Ge O Ge O O O O Ge O Ge O Ge O O O O Ge O Ge O Ge O O O O Ge O Ge O Ge O O", "substrate_atoms": 96, "positions_from_the_learned_potential_A": [[3.1, 0.0, 7.22], [0.16, 1.45, 8.32], [0.16, 5.89, 8.32], [1.55, 3.67, 9.13], [3.95, 0.0, 8.78], [2.72, 6.06, 9.53], [2.72, 1.28, 9.53], [3.92, 3.67, 10.34], [4.71, 0.0, 10.55], [0.95, 4.95, 11.48], [0.95, 2.39, 11.48], [2.2, 0.0, 11.96], [4.61, 3.67, 12.11], [3.41, 2.39, 12.68], [3.4, 4.96, 12.68], [4.54, 0.0, 13.49], [0.49, 3.67, 13.8], [1.63, 1.29, 14.59], [1.63, 6.05, 14.59], [2.85, 3.67, 15.21], [0.42, 0.0, 15.21], [4.08, 6.05, 15.83], [4.08, 1.29, 15.83], [0.35, 3.67, 16.62], [1.16, 0.0, 16.93], [2.3, 4.97, 17.72], [2.3, 2.38, 17.72], [3.53, 0.0, 18.33], [1.09, 3.67, 18.33], [4.75, 2.38, 18.95], [4.75, 4.97, 18.95], [1.02, 0.0, 19.74], [1.84, 3.67, 20.05], [2.9, 1.32, 20.84], [2.96, 6.07, 20.86], [4.22, 3.68, 21.42], [1.73, 0.03, 21.47], [0.56, 6.02, 22.04], [0.42, 1.21, 22.01], [1.79, 3.27, 22.79], [2.44, 0.14, 23.21], [3.48, 4.95, 23.76], [3.91, 2.49, 24.15], [4.76, 14.64, 24.62], [2.4, 3.59, 24.48], [1.65, 2.19, 25.36], [1.06, 4.74, 24.83], [3.32, 4.29, 26.23], [3.1, 7.35, 7.22], [0.16, 8.8, 8.32], [0.16, 13.24, 8.32], [1.55, 11.02, 9.13], [3.95, 7.35, 8.78], [2.72, 13.41, 9.53], [2.72, 8.63, 9.53], [3.92, 11.02, 10.34], [4.71, 7.35, 10.55], [0.95, 12.3, 11.48], [0.95, 9.74, 11.48], [2.2, 7.35, 11.96], [4.61, 11.02, 12.11], [3.41, 9.73, 12.68], [3.4, 12.3, 12.68], [4.54, 7.35, 13.49], [0.49, 11.02, 13.8], [1.63, 8.64, 14.59], [1.63, 13.4, 14.59], [2.85, 11.02, 15.21], [0.42, 7.35, 15.21], [4.08, 13.4, 15.83], [4.08, 8.64, 15.83], [0.35, 11.02, 16.62], [1.16, 7.35, 16.93], [2.3, 12.31, 17.72], [2.3, 9.73, 17.72], [3.53, 7.35, 18.33], [1.09, 11.02, 18.33], [4.75, 9.73, 18.95], [4.75, 12.31, 18.95], [1.02, 7.35, 19.74], [1.84, 11.02, 20.05], [2.97, 8.62, 20.87], [2.97, 13.44, 20.9], [4.22, 11.05, 21.44], [1.74, 7.35, 21.48], [0.61, 13.36, 22.09], [0.58, 8.68, 22.06], [1.03, 11.18, 23.58], [2.38, 7.3, 23.23], [3.27, 12.28, 24.01], [3.37, 9.72, 23.57], [4.74, 7.26, 24.69], [2.43, 10.76, 24.73], [1.48, 9.29, 25.29], [1.33, 11.81, 26.21], [3.65, 10.59, 26.02], [0.97, 13.95, 46.54], [2.83, 11.76, 45.78], [3.29, 1.24, 44.44], [0.06, 9.91, 45.2], [1.82, 13.18, 45.36], [2.52, 8.91, 44.7], [3.32, 10.47, 44.78], [2.93, 14.27, 44.36], [0.96, 12.5, 43.92], [3.36, 10.92, 43.07], [0.54, 8.92, 42.47], [1.14, 13.04, 42.3], [0.33, 14.59, 41.99], [4.45, 10.41, 41.85], [2.72, 13.37, 41.62], [3.58, 0.16, 41.43], [0.63, 11.68, 41.31], [3.48, 9.92, 40.5], [3.48, 0.68, 39.77], [0.64, 13.62, 38.97], [3.65, 10.38, 38.82], [2.86, 11.92, 38.52], [4.54, 0.29, 38.44], [0.43, 10.7, 38.36], [1.21, 12.24, 38.06], [3.07, 9.01, 37.91], [3.48, 14.6, 37.11], [1.04, 12.7, 36.38], [3.07, 10.95, 35.57], [3.65, 0.37, 35.42], [0.43, 9.25, 35.12], [2.1, 12.32, 35.04], [0.43, 0.69, 34.96], [3.65, 9.57, 34.66], [3.07, 13.69, 34.51], [1.05, 11.93, 33.71], [3.48, 10.03, 32.98], [3.04, 0.91, 32.09], [1.17, 12.38, 32.02], [0.38, 13.9, 31.68], [4.53, 9.6, 31.65], [2.82, 12.68, 31.57], [3.6, 14.21, 31.19], [0.6, 10.99, 31.12], [3.5, 9.15, 30.32], [3.39, 14.61, 29.51], [0.61, 12.95, 28.68], [3.62, 9.63, 28.65], [2.82, 11.2, 28.52], [4.34, 14.2, 28.09], [0.4, 9.98, 28.18], [1.21, 11.5, 28.0], [0.49, 0.93, 27.7], [3.57, 13.83, 26.64], [3.41, 6.61, 46.54], [0.39, 4.41, 45.78], [0.86, 8.59, 44.44], [2.49, 2.56, 45.2], [4.26, 5.83, 45.36], [0.09, 1.56, 44.7], [0.89, 3.13, 44.78], [0.5, 6.93, 44.36], [3.4, 5.15, 43.92], [0.92, 3.58, 43.07], [2.97, 1.58, 42.47], [3.58, 5.7, 42.3], [2.76, 7.24, 41.99], [2.02, 3.06, 41.85], [0.29, 6.02, 41.62], [1.14, 7.51, 41.43], [3.07, 4.33, 41.31], [1.05, 2.57, 40.5], [1.04, 8.02, 39.77], [3.07, 6.27, 38.97], [1.21, 3.04, 38.82], [0.43, 4.58, 38.52], [2.1, 7.64, 38.44], [2.86, 3.36, 38.36], [3.65, 4.89, 38.06], [0.63, 1.66, 37.91], [1.05, 7.25, 37.11], [3.48, 5.35, 36.38], [0.64, 3.6, 35.57], [1.21, 7.72, 35.42], [2.86, 1.91, 35.12], [4.54, 4.97, 35.04], [2.86, 8.03, 34.96], [1.21, 2.23, 34.66], [0.63, 6.34, 34.51], [3.48, 4.58, 33.71], [1.04, 2.69, 32.98], [0.63, 8.25, 32.18], [3.61, 5.03, 32.02], [2.82, 6.56, 31.73], [2.06, 2.28, 31.62], [0.39, 5.34, 31.52], [1.18, 6.88, 31.22], [3.02, 3.66, 31.11], [0.93, 1.88, 30.34], [1.05, 7.39, 29.57], [2.99, 5.62, 28.68], [1.06, 2.25, 28.64], [0.32, 3.81, 28.26], [1.93, 6.96, 28.11], [2.74, 2.6, 28.28], [3.51, 4.13, 28.02], [3.05, 8.29, 27.7], [0.97, 6.62, 26.78]], "relaxed_positions_A": [[3.1, 0.0, 7.22], [0.16, 1.45, 8.32], [0.16, 5.89, 8.32], [1.55, 3.67, 9.13], [3.95, 0.0, 8.78], [2.72, 6.06, 9.53], [2.72, 1.28, 9.53], [3.92, 3.67, 10.34], [4.71, 0.0, 10.55], [0.95, 4.95, 11.48], [0.95, 2.39, 11.48], [2.2, 0.0, 11.96], [4.61, 3.67, 12.11], [3.41, 2.39, 12.68], [3.4, 4.96, 12.68], [4.54, 0.0, 13.49], [0.49, 3.67, 13.8], [1.63, 1.29, 14.59], [1.63, 6.05, 14.59], [2.85, 3.67, 15.21], [0.42, 0.0, 15.21], [4.08, 6.05, 15.83], [4.08, 1.29, 15.83], [0.35, 3.67, 16.62], [1.16, 0.0, 16.93], [2.3, 4.97, 17.72], [2.3, 2.38, 17.72], [3.53, 0.0, 18.33], [1.09, 3.67, 18.33], [4.75, 2.38, 18.95], [4.75, 4.97, 18.95], [1.02, 0.0, 19.74], [1.84, 3.67, 20.05], [2.9, 1.32, 20.83], [2.95, 6.06, 20.87], [4.22, 3.68, 21.43], [1.73, 0.03, 21.47], [0.54, 6.03, 22.04], [0.41, 1.22, 22.02], [1.8, 3.27, 22.79], [2.44, 0.15, 23.21], [3.47, 4.96, 23.75], [3.91, 2.5, 24.15], [4.76, 14.66, 24.61], [2.4, 3.6, 24.49], [1.65, 2.18, 25.35], [1.04, 4.74, 24.8], [3.32, 4.3, 26.22], [3.1, 7.35, 7.22], [0.16, 8.8, 8.32], [0.16, 13.24, 8.32], [1.55, 11.02, 9.13], [3.95, 7.35, 8.78], [2.72, 13.41, 9.53], [2.72, 8.63, 9.53], [3.92, 11.02, 10.34], [4.71, 7.35, 10.55], [0.95, 12.3, 11.48], [0.95, 9.74, 11.48], [2.2, 7.35, 11.96], [4.61, 11.02, 12.11], [3.41, 9.73, 12.68], [3.4, 12.3, 12.68], [4.54, 7.35, 13.49], [0.49, 11.02, 13.8], [1.63, 8.64, 14.59], [1.63, 13.4, 14.59], [2.85, 11.02, 15.21], [0.42, 7.35, 15.21], [4.08, 13.4, 15.83], [4.08, 8.64, 15.83], [0.35, 11.02, 16.62], [1.16, 7.35, 16.93], [2.3, 12.31, 17.72], [2.3, 9.73, 17.72], [3.53, 7.35, 18.33], [1.09, 11.02, 18.33], [4.75, 9.73, 18.95], [4.75, 12.31, 18.95], [1.02, 7.35, 19.74], [1.84, 11.02, 20.05], [2.97, 8.62, 20.87], [2.97, 13.44, 20.9], [4.22, 11.05, 21.44], [1.74, 7.35, 21.48], [0.6, 13.36, 22.1], [0.58, 8.69, 22.05], [1.02, 11.19, 23.58], [2.37, 7.3, 23.25], [3.27, 12.28, 24.02], [3.35, 9.72, 23.55], [4.71, 7.26, 24.7], [2.42, 10.76, 24.73], [1.46, 9.29, 25.27], [1.33, 11.81, 26.22], [3.66, 10.55, 26.01], [0.96, 13.95, 46.5], [2.82, 11.76, 45.74], [3.28, 1.24, 44.4], [0.05, 9.91, 45.16], [1.81, 13.18, 45.32], [2.51, 8.91, 44.66], [3.31, 10.47, 44.74], [2.92, 14.28, 44.32], [0.95, 12.5, 43.87], [3.35, 10.93, 43.03], [0.53, 8.93, 42.42], [1.13, 13.05, 42.25], [0.32, 14.59, 41.95], [4.44, 10.41, 41.81], [2.71, 13.37, 41.58], [3.57, 0.16, 41.39], [0.62, 11.68, 41.26], [3.47, 9.92, 40.46], [3.47, 0.68, 39.73], [0.63, 13.62, 38.93], [3.64, 10.39, 38.78], [2.85, 11.92, 38.48], [4.53, 0.29, 38.4], [0.42, 10.7, 38.32], [1.2, 12.24, 38.02], [3.06, 9.01, 37.87], [3.47, 14.6, 37.06], [1.03, 12.7, 36.34], [3.06, 10.95, 35.53], [3.64, 0.37, 35.38], [0.42, 9.26, 35.08], [2.09, 12.32, 35.0], [0.42, 0.69, 34.92], [3.64, 9.57, 34.62], [3.06, 13.69, 34.47], [1.04, 11.93, 33.67], [3.47, 10.03, 32.94], [3.04, 0.91, 32.08], [1.17, 12.38, 31.98], [0.38, 13.91, 31.66], [4.53, 9.61, 31.62], [2.82, 12.68, 31.54], [3.6, 14.21, 31.17], [0.6, 10.99, 31.08], [3.5, 9.15, 30.3], [3.39, 14.63, 29.49], [0.61, 12.95, 28.69], [3.62, 9.62, 28.62], [2.83, 11.2, 28.51], [4.33, 14.19, 28.08], [0.41, 9.98, 28.16], [1.21, 11.5, 28.0], [0.49, 0.91, 27.67], [3.56, 13.8, 26.63], [3.4, 6.61, 46.5], [0.38, 4.41, 45.74], [0.85, 8.59, 44.4], [2.48, 2.56, 45.16], [4.25, 5.84, 45.32], [0.08, 1.56, 44.66], [0.88, 3.13, 44.74], [0.49, 6.93, 44.32], [3.39, 5.16, 43.87], [0.91, 3.58, 43.03], [2.96, 1.58, 42.42], [3.57, 5.7, 42.25], [2.75, 7.24, 41.95], [2.01, 3.07, 41.81], [0.28, 6.02, 41.58], [1.13, 7.51, 41.39], [3.06, 4.33, 41.26], [1.04, 2.57, 40.46], [1.03, 8.02, 39.73], [3.06, 6.27, 38.93], [1.2, 3.04, 38.78], [0.42, 4.58, 38.48], [2.09, 7.64, 38.4], [2.85, 3.36, 38.32], [3.64, 4.9, 38.02], [0.62, 1.67, 37.87], [1.04, 7.25, 37.06], [3.47, 5.36, 36.34], [0.63, 3.61, 35.53], [1.2, 7.72, 35.38], [2.85, 1.91, 35.08], [4.53, 4.97, 35.0], [2.85, 8.04, 34.92], [1.2, 2.23, 34.62], [0.62, 6.34, 34.47], [3.47, 4.58, 33.67], [1.03, 2.69, 32.94], [0.63, 8.25, 32.16], [3.61, 5.03, 31.98], [2.82, 6.56, 31.71], [2.06, 2.28, 31.59], [0.39, 5.35, 31.48], [1.19, 6.89, 31.2], [3.03, 3.65, 31.07], [0.93, 1.87, 30.31], [1.05, 7.4, 29.54], [3.01, 5.61, 28.68], [1.07, 2.24, 28.61], [0.32, 3.8, 28.24], [1.94, 6.96, 28.09], [2.74, 2.59, 28.23], [3.51, 4.13, 28.01], [3.07, 8.28, 27.68], [1.01, 6.58, 26.75]], "largest_force_eV_per_A": 0.033}, "notes_on_the_results": {"warnings": ["The slab of BaTiF₆ carries a field, by which its levels are put 0.22 eV lower at the interface than in its middle. The values are less sure for that.", "The slab of GeO₂ carries a field, by which its levels are put 0.29 eV higher at the interface than in its middle. The values are less sure for that.", "Alone, the slab of GeO₂ has states deep in its gap, as a face that isn't fully reconstructed does. Its bare levels, the dipole and the work may therefore be far from a real surface's, and so may the line-up where the crystals hardly bond.", "Alone, the slab of GeO₂ has rearranged, moving an atom of O by 2.0 Å. Its bare levels are that slab's, and the work is measured against it."]}, "run_times": ["structure search with the learned potential PET-MAD and D3 (204 atoms): 676 s on 16 vCPUs (AMD EPYC).", "r²SCAN+rVV10 potentials and edges of a bulk crystal in our DFT code, 2 runs (8 to 9 atoms): 4 to 5 s each on 16 vCPUs (AMD EPYC).", "HSE06 band edges of a bulk crystal in our DFT code, 2 runs (8 to 9 atoms): 7 to 9 s each on 16 vCPUs (AMD EPYC).", "r²SCAN+rVV10 relaxation of a slab in our DFT code, 3 runs (96 to 204 atoms): 116 to 1,035 s each on 16 vCPUs (AMD EPYC, Intel Xeon).", "r²SCAN+rVV10 single point of a slab in our DFT code, 3 runs (96 to 204 atoms): 137 to 495 s each on 16 vCPUs (Intel Xeon)."]}